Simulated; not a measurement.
{"property": "wetting of a surface by a metal: the energies of its first pseudomorphic layers", "metal": "V", "substrate": "bare cubic TaN(100)", "series": ["Whole layers on bare cubic TaN(100), by the metal", "Whole layers of V, by the substrate"], "slab": "The slab was cut from the bulk crystal, with 3 atomic layers. The lowest is held at the bulk's places. Its cell has 6 atoms. Real cubic TaN has vacancies. A wider cell of this perfect, thin slab distorts, and gains about 0.17 eV for each top Ta, which this cell can't. It's soft, so the methods can differ widely on it. ", "method": "Plane-wave PAW DFT, with a dipole correction, a 15×15 k-mesh and 0.15 eV of Gaussian smearing, from which the energies are extrapolated to none. r²SCAN+rVV10 (cutoff 510 eV) chose the structures. PBEsol (510 eV), rev-vdW-DF2 (510 eV) and RPBE (510 eV) relaxed those again wherever they give a value, with no wider search. All are on r²SCAN+rVV10's lattice. In the DFT code each final energy had a search for lower electronic states with collinear spins, which doesn't try every magnetic order. There is no spin–orbit, zero-point or thermal term, and no vibrations were calculated. The free atom is in each method's lowest state, which needn't be the real atom's.", "search": "Each layer has one atom in the face's smallest cell. It was relaxed from several symmetric places on each of the lowest stacks so far. Each method then relaxed the best again from a shifted start with no symmetry, while the other places may be saddles. Each unslid stack that led in a method was also begun with the slab's free planes slid, with and without the buckling that goes with that, and the other methods also began from the lowest unslid stack. The face's smallest cell allows nothing with a longer period, such as a slightly denser or looser layer, a dislocation, a ripple, or an alloy or antiferromagnetic order within a layer, any of which could lie lower. The clean face is unreconstructed too, which favours wetting where the real one reconstructs.", "definitions": "A layer's energy is the best stack's with it less the best without it, for each atom, over the unstrained bulk metal. If the first is negative, a whole layer is lower than large islands on this bare surface, so the metal wets it in equilibrium. If it's positive, this pseudomorphic layer alone doesn't wet.", "known_errors": "This method missed our own mark against measurements. In r²SCAN+rVV10 the first layer's sign gave the observed growth in 29 of 35 pairs, and wrongly said 'wets' in 1 and 'does not wet' in 5, while guessing that metals alone are wetted gets 29. Most of the latter misses are cobalt's. Real growth needn't be in equilibrium, and no nitride or carbide was among those pairs. On twelve of their own faces, metals' layers, which should be zero, were within 0.04 eV of it (about 1% of their cohesive energies). The smallest cell can hold a layer that isn't stable. ", "doubts": ["Some of these results are doubtful; see the notes after them."], "layers'_energies_over_the_bulk_metal_eV": {"layer 1": {"r²SCAN+rVV10": 0.16, "PBEsol": 0.65, "rev-vdW-DF2": 0.59, "RPBE": 0.56}, "layer 2": {"r²SCAN+rVV10": -0.37, "PBEsol": -0.64, "rev-vdW-DF2": -0.62, "RPBE": -0.52}, "layer 3": {"r²SCAN+rVV10": -0.12, "PBEsol": -0.08, "rev-vdW-DF2": -0.11, "RPBE": -0.14}}, "agreement_on_the_sign": {"layer 1": "all 4 methods agree", "layer 2": "all 4 methods agree", "layer 3": "all 4 methods agree"}, "first_layer's_change_of_the_surface_energy_J_per_m2": {"r²SCAN+rVV10": 0.26, "PBEsol": 1.08, "rev-vdW-DF2": 0.98, "RPBE": 0.93}, "first_layer's_binding_against_free_atoms_eV": {"r²SCAN+rVV10": 4.76, "PBEsol": 5.32, "rev-vdW-DF2": 4.97, "RPBE": 4.28}, "free_atom's_unpaired_electrons": {"r²SCAN+rVV10": 5.0, "PBEsol": 5.0, "rev-vdW-DF2": 5.0, "RPBE": 5.0}, "bulk_metal_cohesive_energy_eV": {"r²SCAN+rVV10": 4.91, "PBEsol": 5.97, "rev-vdW-DF2": 5.56, "RPBE": 4.83}, "in_r²SCAN+rVV10": {"surface_cell_ang": [[3.102, 0.0], [0.0, 3.102]], "bulk_metal": "bcc, with a = 2.975 Å", "principal_strains_of_the_layers_percent": {"against its own bcc (100)": [4.3, 4.3]}, "clean_slab": {"work_function_eV": 3.38}, "with 1 layer": {"neighbours_beneath_from_the_first_layer_up": ["1 N at 2.09 Å, and straight above N at a depth of 2.09 Å"], "bader_charges_from_the_first_layer_up_e": [0.49], "Hirshfeld_moments_from_the_first_layer_up_muB": [2.37], "top_layer's_d_band_centre_within_-10_to_8_eV_of_the_Fermi_level_eV": 0.97, "work_function_eV": 3.56, "atoms_ang": ["Ta 0.000 0.000 2.000", "N 1.551 1.551 2.000", "N 0.381 0.381 4.354", "Ta 1.919 1.919 4.096", "Ta 0.360 0.360 6.674", "N 1.923 1.923 6.313", "V 1.926 1.926 8.403"]}, "with 2 layers": {"neighbours_beneath_from_the_first_layer_up": ["1 N at 2.08 Å, and straight above N at a depth of 2.08 Å", "4 V at 2.49 Å, and straight above Ta at a depth of 2.95 Å"], "bader_charges_from_the_first_layer_up_e": [0.25, 0.08], "Hirshfeld_moments_from_the_first_layer_up_muB": [0.64, -1.09], "top_layer's_d_band_centre_within_-10_to_8_eV_of_the_Fermi_level_eV": 0.73, "work_function_eV": 3.81, "atoms_ang": ["Ta 0.000 0.000 2.000", "N 1.551 1.551 2.000", "N 0.399 0.399 4.381", "Ta 1.938 1.938 4.094", "Ta 0.373 0.373 6.659", "N 1.934 1.934 6.350", "V 1.935 1.935 8.432", "V 3.489 3.489 9.610"]}, "with 3 layers": {"neighbours_beneath_from_the_first_layer_up": ["1 N at 2.07 Å, and straight above N at a depth of 2.07 Å", "1 V at 2.57 Å, 2 V at 2.58 Å and 1 V at 2.59 Å, and straight above Ta at a depth of 3.12 Å", "3 V at 2.53 Å, 1 V at 2.54 Å and 1 V at 2.63 Å, and straight above V at a depth of 2.63 Å"], "bader_charges_from_the_first_layer_up_e": [0.4, 0.12, -0.09], "Hirshfeld_moments_from_the_first_layer_up_muB": [-0.34, -0.43, 1.07], "top_layer's_d_band_centre_within_-10_to_8_eV_of_the_Fermi_level_eV": 0.71, "work_function_eV": 3.86, "atoms_ang": ["Ta 0.000 0.000 2.000", "N 1.551 1.551 2.000", "N -0.390 -0.390 4.362", "Ta 1.172 1.172 4.094", "Ta -0.365 -0.365 6.649", "N 1.176 1.176 6.339", "V 4.269 4.269 8.413", "V 5.816 5.816 9.771", "V 7.363 7.363 11.038"]}}, "notes_on_the_results": {"doubts": ["The program questioned the state or energy of the free atom in PBEsol (fractionally_occupied_shell) and the free atom in rev-vdW-DF2 (fractionally_occupied_shell).", "With the stack of 1, a layer moved from r²SCAN+rVV10's structure by 0.5 Å in PBEsol, 0.5 Å in rev-vdW-DF2 and 0.5 Å in RPBE, so that energy is of another structure, which also affects any that is counted from it.", "With the stack of 2, a layer moved from r²SCAN+rVV10's structure by 0.5 Å in PBEsol and 0.5 Å in rev-vdW-DF2, so that energy is of another structure, which also affects any that is counted from it.", "With the stack of 3, a layer moved from r²SCAN+rVV10's structure by 0.5 Å in PBEsol and 0.5 Å in rev-vdW-DF2, so that energy is of another structure, which also affects any that is counted from it.", "Under the stack of 1 an atom of the substrate moved by 0.7 Å in r²SCAN+rVV10, so the energy there includes a change of the substrate itself.", "Under the stack of 2 an atom of the substrate moved by 0.7 Å in r²SCAN+rVV10 and 0.8 Å in RPBE, so the energy there includes a change of the substrate itself.", "Under the stack of 3 an atom of the substrate moved by 0.7 Å in r²SCAN+rVV10 and 0.8 Å in RPBE, so the energy there includes a change of the substrate itself."]}, "run_times": ["r²SCAN+rVV10 relaxation of a clean slab (6 atoms): 105 s on 16 vCPUs (AMD EPYC).", "r²SCAN+rVV10 relaxation of whole layers, with the search for lower states, in the DFT code, 26 runs (7 to 9 atoms): 153 to 1,547 s each on 8 vCPUs (AMD EPYC, Intel Xeon).", "r²SCAN+rVV10 relaxation of whole layers from a shifted start, with no symmetry, in the DFT code, 7 runs (7 to 9 atoms): 111 to 578 s each on 8 vCPUs (AMD EPYC, Intel Xeon).", "PBEsol relaxation of a clean slab, 2 runs (6 atoms): 7 to 44 s each on 16 vCPUs (AMD EPYC).", "PBEsol relaxation of whole layers, with the search for lower states, in the DFT code, 18 runs (7 to 9 atoms): 67 to 230 s each on 8 vCPUs (AMD EPYC, Intel Xeon).", "PBEsol relaxation of whole layers from a shifted start, with no symmetry, in the DFT code, 6 runs (7 to 9 atoms): 55 to 151 s each on 8 vCPUs (AMD EPYC, Intel Xeon).", "rev-vdW-DF2 relaxation of a clean slab, 2 runs (6 atoms): 9 to 40 s each on 16 vCPUs (AMD EPYC).", "rev-vdW-DF2 relaxation of whole layers, with the search for lower states, in the DFT code, 18 runs (7 to 9 atoms): 67 to 382 s each on 8 vCPUs (AMD EPYC, Intel Xeon).", "rev-vdW-DF2 relaxation of whole layers from a shifted start, with no symmetry, in the DFT code, 6 runs (7 to 9 atoms): 41 to 155 s each on 8 vCPUs (AMD EPYC, Intel Xeon).", "RPBE relaxation of a clean slab, 2 runs (6 atoms): 10 to 50 s each on 16 vCPUs (AMD EPYC).", "RPBE relaxation of whole layers, with the search for lower states, in the DFT code, 13 runs (7 to 9 atoms): 71 to 375 s each on 8 vCPUs (AMD EPYC, Intel Xeon).", "RPBE relaxation of whole layers from a shifted start, with no symmetry, in the DFT code, 6 runs (7 to 9 atoms): 51 to 199 s each on 8 vCPUs (AMD EPYC, Intel Xeon).", "r²SCAN+rVV10 single point of a clean slab, with the search for lower states, in the DFT code (6 atoms): 117 s on 16 vCPUs (AMD EPYC).", "r²SCAN+rVV10 states of a free atom in the DFT code (1 atoms): 96 s on 8 vCPUs (AMD EPYC).", "r²SCAN+rVV10 relaxation of a bulk metal in the DFT code (1 atoms): 13 s on 8 vCPUs (AMD EPYC).", "PBEsol single point of a clean slab, with the search for lower states, in the DFT code (6 atoms): 31 s on 16 vCPUs (AMD EPYC).", "PBEsol states of a free atom in the DFT code (1 atoms): 27 s on 8 vCPUs (AMD EPYC).", "PBEsol relaxation of a bulk metal in the DFT code (1 atoms): 10 s on 8 vCPUs (AMD EPYC).", "rev-vdW-DF2 single point of a clean slab, with the search for lower states, in the DFT code (6 atoms): 46 s on 16 vCPUs (AMD EPYC).", "rev-vdW-DF2 states of a free atom in the DFT code (1 atoms): 82 s on 8 vCPUs (AMD EPYC).", "rev-vdW-DF2 relaxation of a bulk metal in the DFT code (1 atoms): 11 s on 8 vCPUs (AMD EPYC).", "RPBE single point of a clean slab, with the search for lower states, in the DFT code (6 atoms): 33 s on 16 vCPUs (AMD EPYC).", "RPBE states of a free atom in the DFT code (1 atoms): 34 s on 8 vCPUs (AMD EPYC).", "RPBE relaxation of a bulk metal in the DFT code (1 atoms): 10 s on 8 vCPUs (AMD EPYC)."]}